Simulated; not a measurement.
{"title": "Sb dissolved in Ta₄N₅", "series": ["Guests in Ta₄N₅, between the sites", "Guests in Ta₄N₅, on the N site", "Guests in Ta₄N₅, on the Ta site", "Sb in conducting nitrides, between the sites", "Sb in conducting nitrides, on a metal's site", "Sb in conducting nitrides, on a non-metal's site"], "method": "Plane-wave PAW DFT in our DFT code, in a neutral periodic cell of the ideal crystal, of fixed size, at 0 K, with no zero-point energy or spin–orbit coupling. The learned potentials PET-MAD-S 1.6 and PET-OMat-S 1.0 proposed starting structures, and give none of the values. r²SCAN relaxed them with quicker settings: a 2×2×2 k-mesh, a smearing of 0.2 eV, coarser grids, larger cores for a host's late metals, and plane waves that fade out around 390 eV. r²SCAN's energies are single points at those structures, on a 5×5×5 mesh (interpolated from a coarser one) with that cutoff at 510 eV and a search for lower electronic and magnetic states, and are extrapolated from a smearing of 0.1 eV to none. PBEsol, RPBE and optB86b-vdW gave single points on the coarse mesh, with spin only where r²SCAN has moments and with those structures stretched to each one's own lattice, and take r²SCAN's correction for the mesh. Tantalum has 13 valence electrons.", "definitions": "A solution energy is that of putting one guest atom in the crystal, and is positive where that costs energy. The guest comes from rhombohedral Sb. A removed host atom goes to a reservoir at either of two limits. Each is where the host meets that pure element (body-centred cubic Ta; N₂ gas) or, if that comes first, where the other element's vacancies cost nothing. Each method has its own limits, which are named as in r²SCAN. These are outer bounds, which ignore antisites, the host's other compounds and any that the guest would form. A relaxation volume is by how much the defect would swell the crystal at a fixed shape (which the bulk modulus also assumes), from the cell's pressure. The strain energy is roughly what that swelling would take off the solution energy, and hasn't been taken off. A route's highest saddle includes the making of any vacancy, and so is its activation energy in equilibrium, along its easiest direction. Routes and sites that aren't listed aren't compared, and may be lower.", "known_errors": "These solution energies haven't been checked against measurements. Interstitials' barriers in compounds haven't been checked against measurements. In tests, a final mesh 1.6 times as dense moved 9 solution energies by 0.03 eV on average (0.9% of their size, and 0.06 eV at most). Cells of twice the size moved 15 solution energies by 0.05 eV on average (1.4% of their size, and 0.19 eV at most). VASP in our DFT code's place moved 9 solution energies by 0.01 eV on average (0.3% of their size, and 0.03 eV at most).", "doubts": ["Some of these results are doubtful; see the notes after them."], "host": {"name": "Ta₄N₅", "structure": "rock salt with ordered vacancies on a fifth of the metal sites", "space_group": "I4/m (87)", "r²SCAN lattice constants, Å": [6.864, 6.864, 4.267], "r²SCAN bulk modulus, GPa": 311, "supercell": "135 sites, at least 12.6 Å from their images", "formation energy, eV per atom": {"r²SCAN": -1.26, "PBEsol": -1.26, "RPBE": -0.89, "optB86b-vdW": -1.26}, "r²SCAN mean Bader charges, e": {"Ta": 2.19, "N": -1.75}, "r²SCAN chemical potentials, in eV from the pure elements'": {"Ta-rich": {"Ta": 0.0, "N": -2.27}, "N-rich (where Ta vacancies cost nothing)": {"Ta": -1.96, "N": -0.7}}}, "sites": {"on the Ta site": {"agreement": "r²SCAN, PBEsol, RPBE and optB86b-vdW put its value against pure Ta from 6.47 to 6.74 eV, a spread of 4% of r²SCAN's value.", "in r²SCAN": {"guest's nearest atoms' distances, Å": {"N": [2.1, 2.12, 2.12, 2.13, 2.14, 2.16]}, "guest's Bader charge, e": 2.37, "guest's Bader volume, Å³": 10.3, "guest's moment, μB": 0.0, "relaxation volume, Å³": 5.7, "those distances in the perfect crystal, Å": {"N": [2.07, 2.14, 2.14, 2.17, 2.2, 2.21]}, "guest's distance from the site, Å": 0.07, "largest move of a host atom, Å": 0.13, "strain energy of the fixed cell, eV": 0.02, "atoms around the guest (x y z from it, Å)": "N 0.72 1.97 0.00; N 0.07 -0.18 2.12; N 0.07 -0.18 -2.12; N -2.00 0.74 0.00; N 2.01 -0.74 0.00; N -0.55 -2.09 0.00; Ta 2.69 1.41 0.00; Ta -1.18 2.81 0.00; Ta -2.03 0.52 2.23; Ta -2.03 0.52 -2.23; Ta -0.74 -2.19 2.20; Ta -0.74 -2.19 -2.20; Ta 2.27 -0.72 -2.19; Ta 2.27 -0.72 2.19; Ta 1.46 -2.94 0.00"}}, "on the N site": {"agreement": "r²SCAN, PBEsol, RPBE and optB86b-vdW put its value against pure N from 7.09 to 8.07 eV, a spread of 12% of r²SCAN's value.", "in r²SCAN": {"guest's nearest atoms' distances, Å": {"N": [2.37, 2.53, 2.53, 2.56, 2.95], "Ta": [2.62, 2.62, 2.69, 2.76]}, "guest's Bader charge, e": 0.03, "guest's Bader volume, Å³": 17.5, "guest's moment, μB": 0.0, "relaxation volume, Å³": 12.8, "those distances in the perfect crystal, Å": {"Ta": [2.14, 2.14, 2.17, 2.2, 2.21]}, "guest's distance from the site, Å": 1.42, "largest move of a host atom, Å": 0.26, "strain energy of the fixed cell, eV": 0.11, "atoms around the guest (x y z from it, Å)": "N 1.46 1.87 0.00; N 0.78 -0.29 -2.39; N 0.79 -0.29 2.39; N 0.09 -2.55 0.00; Ta -1.30 0.48 2.23; Ta -1.30 0.49 -2.23; Ta -0.80 2.57 0.00; Ta -2.06 -1.83 0.00; N 2.80 -0.93 0.00; Ta 0.00 -2.23 -2.24; Ta 0.00 -2.23 2.24; Ta 1.51 1.66 -2.26; Ta 1.51 1.66 2.27; N -0.56 2.52 -2.15; N -0.56 2.52 2.16; N -2.08 -1.65 -2.14; N -2.08 -1.65 2.14; Ta -3.32 1.09 0.00", "each Wyckoff site's energy over the lowest, with the quicker settings, eV": [["2b", 0.31], ["8h", 0.0]]}}, "added, as an interstitial": {"in r²SCAN": {"form": "The guest is on a site of Ta, 0.14 Å from its centre. An atom of Ta (3.3 Å from the guest) lies off the sites, 2.17 Å from an atom of N.", "guest's nearest atoms' distances, Å": {"N": [2.04, 2.14, 2.16, 2.17, 2.31, 2.32]}, "guest's Bader charge, e": 2.05, "guest's Bader volume, Å³": 11.4, "guest's moment, μB": 0.0, "relaxation volume, Å³": 13.4, "atoms around the guest (x y z from it, Å)": "N -0.59 -1.95 0.01; N -1.93 0.90 0.00; N 0.05 0.31 -2.14; N 0.06 0.31 2.14; N 2.25 -0.52 0.01; N 0.78 2.19 0.00; Ta -2.60 -1.29 0.01; Ta 1.36 -2.73 0.02; Ta 2.13 -0.39 2.24; Ta 2.13 -0.42 -2.25; Ta -2.11 0.83 -2.20; Ta -2.11 0.84 2.22; Ta 2.88 1.58 0.13; Ta 0.91 2.30 2.18; Ta -1.33 3.02 0.04; Ta 0.85 2.32 -2.20", "strain energy of the fixed cell, eV": 0.12}}}, "compared": {"Ta-rich": {"lowest of these sites": {"r²SCAN": "N site", "PBEsol": "N site", "RPBE": "N site", "optB86b-vdW": "N site"}, "each route's highest saddle over the guest on its lowest site, eV": {"as an interstitial": {"r²SCAN": 5.59, "PBEsol": 5.75, "RPBE": 5.5, "optB86b-vdW": 5.63}}}, "N-rich (where Ta vacancies cost nothing)": {"lowest of these sites": {"r²SCAN": "Ta site", "PBEsol": "Ta site", "RPBE": "Ta site", "optB86b-vdW": "Ta site"}, "each route's highest saddle over the guest on its lowest site, eV": {"as an interstitial": {"r²SCAN": 6.6, "PBEsol": 7.19, "RPBE": 6.27, "optB86b-vdW": 6.79}}}}, "notes_on_the_results": {"doubts": ["With the quicker settings r²SCAN also found a structure 0.19 eV under the lowest interstitial, in which the defect has come apart or disordered the host. It isn't counted.", "The route as an interstitial has doubts, which its own record lists."]}, "run_times": ["r²SCAN relaxation of the perfect supercell, in our DFT code (135 atoms): 188 s on 16 vCPUs (AMD EPYC).", "r²SCAN single points at the full cutoff, on the fine mesh with a search for lower electronic states, and on the coarse mesh, in our DFT code (135 atoms): 647 s on 16 vCPUs (AMD EPYC).", "single points in PBEsol, RPBE, optB86b-vdW, in our DFT code (135 atoms): 196 s on 8 vCPUs (AMD EPYC).", "relaxations of a reference crystal or molecule in each functional, in our DFT code, 8 runs (1 to 9 atoms): 5 to 170 s each on 8 vCPUs (AMD EPYC).", "a search for single sites' forms with the learned potential PET-MAD-S 1.6, which only proposes structures, 2 runs (135 atoms): 93 to 459 s each on 4 vCPUs (AMD EPYC).", "r²SCAN relaxations of one site, in our DFT code, 2 runs (135 atoms): 222 to 553 s each on 8 vCPUs (Intel Xeon 6975P-C).", "r²SCAN single points at the full cutoff, on the fine mesh with a search for lower electronic states, and on the coarse mesh, in our DFT code, 12 runs (135 to 136 atoms): 34 to 49 s each on one H100.", "single points in PBEsol, RPBE, optB86b-vdW, in our DFT code, 3 runs (135 to 136 atoms): 11 to 60 s each on one H100.", "a search for forms and paths with the learned potential PET-MAD-S 1.6, which only proposes structures, 2 runs (136 atoms): 3,157 to 4,680 s each on 8 vCPUs (AMD EPYC).", "a stretch of the search for the lowest path, which is many r²SCAN relaxations and elastic bands, in our DFT code, 2 runs (136 atoms): 509 to 868 s each on one H100.", "a search for forms and paths with the learned potential PET-OMat-S 1.0, which only proposes structures (136 atoms): 4,383 s on 8 vCPUs (AMD EPYC)."]}